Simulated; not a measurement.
{"formula": "FrIF6", "space_group": "R-3", "property": "relaxed structure and formation energy", "method": {"name": "r²SCAN", "program": "our DFT code", "known_error": "On oxides and halides in our tests, it missed measured formation enthalpies by 0.07 eV per atom and volumes by 1% on average."}, "notes": ["A learned potential took the relaxation's first steps, and DFT finished it. No distortion of lower symmetry was looked for, except any that an order of spins or orbitals brings, so the crystal may be unstable against one.", "The values with spin–orbit coupling rest on a further run, with no atom moved. All the others leave it out. In our tests on six compounds, our DFT code and VASP differed by 0.01 eV per atom on average in the coupling's effect on the formation energy.", "The hull is built from a list of measured and predicted phases of these elements, in the same method. Most of those were relaxed by a learned potential and then loosely by DFT, which in a few left the potential's cell as it was.", "The formation energy is relative to bcc Fr (a calculated form, as the solid has never been made), solid I₂ and F₂ molecules.", "Our list of phases has no other structure of this formula, so none was compared.", "Nearly all the compounds of Fr from which the hull is built are copies of like elements' compounds, so a missing competing phase is likelier than usual.", "Francium has no stable isotope, so this crystal is radioactive.", "The gap of a halide in r²SCAN is typically 25 to 35% too narrow, by our tests.", "With spin–orbit coupling a gap in r²SCAN is usually too narrow, so it needn't be nearer the real one than the gap without."], "structure": {"cell": {"a": 8.112, "c": 8.378}, "sites": [["Fr", "3a", 0, 0, 0], ["I", "3b", 0, 0, 0.5], ["F", "18f", 0.0487, 0.2182, 0.6413]], "relaxed_in": "r²SCAN", "before_relaxation": {"source": "a guess, made by putting other elements into another crystal's structure, with its cell estimated from like compounds, by learned potentials and a fit to DFT's volumes", "space_group": "R-3", "cell": {"a": 8.074, "c": 8.213}, "sites": [["Fr", "3a", 0, 0, 0], ["I", "3b", 0, 0, 0.5], ["F", "18f", 0.0473, 0.2211, 0.6458]]}}, "values": {"formation_energy_eV_per_atom": -2.022, "energy_above_hull_meV_per_atom": 11, "band_gap_eV": 4.41, "gap_is_direct": true, "least_direct_gap_eV": 4.41, "density_g_per_cm3": 4.84, "volume_Å3_per_atom": 19.89, "magnetic_order": "none", "formation_energy_with_spin_orbit_eV_per_atom": -2.009, "band_gap_with_spin_orbit_eV": 3.95, "least_direct_gap_with_spin_orbit_eV": 3.95, "dimensions_of_bonding": 3, "is_polar": false, "nearest_neighbours_Å": {"I–F": 2.0, "Fr–F": 3.2}, "neighbours": {"Fr": "12 F (6 at 3.20 and 6 at 3.41 Å) [distorted FrF₁₂ cuboctahedron]", "I": "6 F at 2.00 Å [IF₆ octahedron]", "F": "1 I at 2.00 Å and 2 Fr at 3.20 and 3.41 Å"}, "lowest_mixture_of_other_formulas": [{"formula": "Fr2IF7", "space_group": "C2/c", "share_of_atoms": 0.5, "formation_energy_eV_per_atom": -2.217, "structure_is_by_analogy": true}, {"formula": "FrI3F16", "space_group": "P-43n", "share_of_atoms": 0.5, "formation_energy_eV_per_atom": -1.85, "structure_is_by_analogy": true}], "energy_above_that_mixture_meV_per_atom": 11}, "notes_on_the_results": {"notes": ["The relaxed crystal is itself among the listed phases, one built by analogy with a form of CsBrF₆.", "No moments survive from a start with parallel spins.", "The band gap is direct, at the zone-boundary point k = (0.5, 0, 0.5). Here k is in the reciprocal axes of the conventional cell."]}, "run_times": {"relaxation_and_ground_state": ["The learned potential PET-MAD, first guess at the structure, which DFT may not use (8 atoms): 10 s on 4 vCPUs (Intel Xeon).", "Our DFT code, r²SCAN single point, 3 runs (8 atoms): from 5 s (54 k-points) to 22 s (81 k-points, spin-polarised) on 4 vCPUs (Intel Xeon), summing to 42 s.", "Our DFT code, r²SCAN relaxation (8 atoms, 81 k-points, 8 steps): 47 s on 4 vCPUs (Intel Xeon).", "Our DFT code, r²SCAN single point with band energies, 3 runs (8 atoms, 81 k-points): from 10 s (bands at 45 k-points) to 22 s (bands at 81 k-points) on 4 vCPUs (Intel Xeon), summing to 46 s.", "Our DFT code, r²SCAN+SOC single point with band energies (8 atoms, 54 k-points, bands at 9 k-points): 43 s on 4 vCPUs (Intel Xeon).", "Our DFT code, r²SCAN+SOC single point with band energies (8 atoms, 54 k-points, with a search for the band edges over many further k-points): 1.8 min on 16 vCPUs (Intel Xeon).", "Together these used 42 vCPU-minutes."]}}